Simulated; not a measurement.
{"series": "Adsorption of the methylsilanes on a free monolayer of WS₂", "what_changes": "the number of methyl groups", "about": "These values are gathered from the members' own records, and the series may have further members that aren't given here. A pair of members is compared in the methods that have both. The methods disagree on it if two put it in opposite orders, each by more than any stated margin, and it's otherwise too close to tell if one is within that margin. Signs are counted likewise. A percentage is null where the mean size is within the margin. Agreement between methods doesn't show that they're right.", "quantities": [{"quantity": "adsorption energy, in eV", "methods_and_checks": ["Plane-wave PAW DFT, with one adsorbate in a periodic slab's cell. A learned potential proposed the poses, r²SCAN+rVV10 relaxed the best, and the other functionals took its lowest structure, which they relaxed again on metals and left as it was elsewhere, so another form may be lower in them. Each value is for the lowest structure found in which the adsorbate stays whole, counted from the clean slab and the free adsorbate, and is negative for binding. A member that reacted in every start, or in effect in its lowest structure, is missing. Reactions weren't searched for and no barrier was calculated, so a member with no remark on a lower product may be only metastable too. Members can also differ in their cell, as each one's coverage shows, and unlike surfaces in their slab's thickness and in how fully they're ended."], "members": [{"member": "SiH4", "note": "0.7 per nm²; no bond to the surface; its class is unchecked against measurements", "r²SCAN+rVV10": -0.18, "rev-vdW-DF2": -0.19, "RPBE-D3": -0.22, "HSE06-D3": -0.32, "ωB97M-V": -0.23}, {"member": "SiHMe3", "note": "0.7 per nm²; no bond to the surface; its class is unchecked against measurements", "r²SCAN+rVV10": -0.32, "rev-vdW-DF2": -0.33, "RPBE-D3": -0.43, "HSE06-D3": -0.54, "ωB97M-V": -0.41}, {"member": "SiMe4", "note": "0.7 per nm²; no bond to the surface; its class is unchecked against measurements", "r²SCAN+rVV10": -0.34, "rev-vdW-DF2": -0.34, "RPBE-D3": -0.44, "HSE06-D3": -0.56, "ωB97M-V": -0.42}], "agreement": {"margin": 0.05, "all methods": {"on_each_member's_sign": {"agree": 3, "disagree": 0}, "on_each_pair's_order": {"agree": 2, "disagree": 0, "too_close_to_tell": 1}}, "rev-vdW-DF2 against r²SCAN+rVV10": {"on_each_member's_sign": {"agree": 3, "disagree": 0}, "on_each_pair's_order": {"agree": 2, "disagree": 0, "too_close_to_tell": 1}, "mean_difference": -0.00667, "mean_absolute_difference_as_percent_of_the_mean_size": 2.4, "mean_absolute_difference_in_changes_between_members_as_percent_of_their_mean_size": 6.3}, "RPBE-D3 against r²SCAN+rVV10": {"on_each_member's_sign": {"agree": 3, "disagree": 0}, "on_each_pair's_order": {"agree": 2, "disagree": 0, "too_close_to_tell": 1}, "mean_difference": -0.0833, "mean_absolute_difference_as_percent_of_the_mean_size": 29.8, "mean_absolute_difference_in_changes_between_members_as_percent_of_their_mean_size": 43.7}, "HSE06-D3 against r²SCAN+rVV10": {"on_each_member's_sign": {"agree": 3, "disagree": 0}, "on_each_pair's_order": {"agree": 2, "disagree": 0, "too_close_to_tell": 1}, "mean_difference": -0.193, "mean_absolute_difference_as_percent_of_the_mean_size": 69.0, "mean_absolute_difference_in_changes_between_members_as_percent_of_their_mean_size": 50.0}, "ωB97M-V against r²SCAN+rVV10": {"on_each_member's_sign": {"agree": 3, "disagree": 0}, "on_each_pair's_order": {"agree": 2, "disagree": 0, "too_close_to_tell": 1}, "mean_difference": -0.0733, "mean_absolute_difference_as_percent_of_the_mean_size": 26.2, "mean_absolute_difference_in_changes_between_members_as_percent_of_their_mean_size": 25.0}}}]}